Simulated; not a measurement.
{"series": "Wet etching by H₂O₂ with HCl, as an oxidant, with 3 further water molecules: Ge–GeH₃, with H or GeH₃ on the centre", "what_changes": "the number of GeH₃ groups on the centre", "about": "These values are gathered from the members' own records, and the series may have further members that aren't given here. A pair of members is compared in the methods that have both. The methods disagree on it if two put it in opposite orders, each by more than any stated margin, and it's otherwise too close to tell if one is within that margin. Signs are counted likewise. A percentage is null where the mean size is within the margin. Agreement between methods doesn't show that they're right.", "quantities": [{"quantity": "the free-energy barrier at 25 °C, in kJ/mol, as the largest rise from the separate reactants, their complex or an intermediate", "methods_and_checks": ["Each cluster is a free molecule, whose name gives the bond that breaks after a dash, or as atoms 1 and 2 of its SMILES, and one step's rate isn't a film's etch rate. The functionals' values are def2-TZVPD single points by PySCF 2.15.1, in SMD water unless another continuum is named, on B3LYP-D4's structures, which a learned potential proposed, and with B3LYP-D4's vibrations. Any CCSD(T) is Psi4 1.11's DLPNO, with MP2's correction to the basis limit and ωB97M-V's solvation. The separate reactants are the cluster alone, and the etchant with its waters, each at 1 mol/L but for water, which is pure. Every method's barrier is along the path whose top is the lowest found by ωB97M-V, though it may start from a minimum beside that path, and every method's highest free energy is on that same path, which needn't be the lowest by the other methods. These calculations missed their check against measurements. ωB97M-V's barriers are 13 kJ/mol (17%) off on average for molecules in water, and order 49 of 53 clearly different pairs rightly, but its differences are about as far off as the measured ones are large. Against films' etch rates it's 27 kJ/mol (30%) off for Si, Ge and their compounds, and 44 (54%) too low for metals' oxides. It orders only 24 of 35 clear pairs of films rightly, and wrongly makes nitride faster than silica in dilute HF, and Ge slower than Si in H₂O₂.", "In our oxidations by peroxides, ωB97M-V is on average 14 kJ/mol (about 12% of the barrier) above CCSD(T) at 100 highest saddles whose O–O is over 1.7 Å, by up to 49, but on average level with it at 292 shorter ones. So a barrier with a long O–O is probably too high, and its choice between two mechanisms with unlike O–O lengths is unreliable.", "The products' complex is the lowest oxidised form that was found, which may lie further steps beyond the last saddle.", "The etchant's parts start together, and the cost of bringing them together from a dilute bath is left out."], "members": [{"member": "GeH₃–GeH₃", "note": "Oxidation in one step. Its zero leaves out the coming together of Cl⁻, H₃O⁺ and H₂O₂ from a dilute bath, whose free energy is +42 kJ/mol by ωB97M-V at 1 mol/L, from three waters round each.", "ωB97M-V": 152.8, "PBE0-D3(BJ)": 135.1, "r²SCAN-D4": 99.0, "LC-ωPBE-D3(BJ)": 180.0, "ωB97M-V in C-PCM": 151.8}, {"member": "GeH₂(GeH₃)–GeH₃", "note": "Oxidation in one step. Its zero leaves out the coming together of Cl⁻, H₃O⁺ and H₂O₂ from a dilute bath, whose free energy is +42 kJ/mol by ωB97M-V at 1 mol/L, from three waters round each.", "ωB97M-V": 155.0, "PBE0-D3(BJ)": 137.6, "r²SCAN-D4": 102.6, "LC-ωPBE-D3(BJ)": 182.1, "ωB97M-V in C-PCM": 161.4}, {"member": "GeH(GeH₃)₂–GeH₃", "note": "Oxidation in one step. Its zero leaves out the coming together of Cl⁻, H₃O⁺ and H₂O₂ from a dilute bath, whose free energy is +42 kJ/mol by ωB97M-V at 1 mol/L, from three waters round each.", "ωB97M-V": 150.8, "PBE0-D3(BJ)": 131.9, "r²SCAN-D4": 95.7, "LC-ωPBE-D3(BJ)": 179.0, "ωB97M-V in C-PCM": 157.0}, {"member": "Ge(GeH₃)₃–GeH₃", "note": "Oxidation in one step. Its zero leaves out the coming together of Cl⁻, H₃O⁺ and H₂O₂ from a dilute bath, whose free energy is +42 kJ/mol by ωB97M-V at 1 mol/L, from three waters round each.", "ωB97M-V": 145.5, "PBE0-D3(BJ)": 128.6, "r²SCAN-D4": 93.4, "LC-ωPBE-D3(BJ)": 172.5, "ωB97M-V in C-PCM": 153.5}], "agreement": {"margin": 4.0, "all methods": {"on_each_member's_sign": {"agree": 4, "disagree": 0}, "on_each_pair's_order": {"agree": 1, "disagree": 0, "too_close_to_tell": 5}}, "PBE0-D3(BJ) against ωB97M-V": {"on_each_member's_sign": {"agree": 4, "disagree": 0}, "on_each_pair's_order": {"agree": 3, "disagree": 0, "too_close_to_tell": 3}, "mean_difference": -17.7, "mean_absolute_difference_as_percent_of_the_mean_size": 11.7, "mean_absolute_difference_in_changes_between_members_as_percent_of_their_mean_size": 20.7}, "r²SCAN-D4 against ωB97M-V": {"on_each_member's_sign": {"agree": 4, "disagree": 0}, "on_each_pair's_order": {"agree": 3, "disagree": 0, "too_close_to_tell": 3}, "mean_difference": -53.4, "mean_absolute_difference_as_percent_of_the_mean_size": 35.3, "mean_absolute_difference_in_changes_between_members_as_percent_of_their_mean_size": 34.1}, "LC-ωPBE-D3(BJ) against ωB97M-V": {"on_each_member's_sign": {"agree": 4, "disagree": 0}, "on_each_pair's_order": {"agree": 3, "disagree": 0, "too_close_to_tell": 3}, "mean_difference": 27.4, "mean_absolute_difference_as_percent_of_the_mean_size": 18.1, "mean_absolute_difference_in_changes_between_members_as_percent_of_their_mean_size": 12.1}, "ωB97M-V in C-PCM against ωB97M-V": {"on_each_member's_sign": {"agree": 4, "disagree": 0}, "on_each_pair's_order": {"agree": 2, "disagree": 0, "too_close_to_tell": 4}, "mean_difference": 4.9, "mean_absolute_difference_as_percent_of_the_mean_size": 3.6, "mean_absolute_difference_in_changes_between_members_as_percent_of_their_mean_size": 89.2}}}, {"quantity": "the path's highest free energy above the separate reactants at 25 °C, in kJ/mol", "methods_and_checks": ["Each cluster is a free molecule, whose name gives the bond that breaks after a dash, or as atoms 1 and 2 of its SMILES, and one step's rate isn't a film's etch rate. The functionals' values are def2-TZVPD single points by PySCF 2.15.1, in SMD water unless another continuum is named, on B3LYP-D4's structures, which a learned potential proposed, and with B3LYP-D4's vibrations. Any CCSD(T) is Psi4 1.11's DLPNO, with MP2's correction to the basis limit and ωB97M-V's solvation. The separate reactants are the cluster alone, and the etchant with its waters, each at 1 mol/L but for water, which is pure. Every method's barrier is along the path whose top is the lowest found by ωB97M-V, though it may start from a minimum beside that path, and every method's highest free energy is on that same path, which needn't be the lowest by the other methods. These calculations missed their check against measurements. ωB97M-V's barriers are 13 kJ/mol (17%) off on average for molecules in water, and order 49 of 53 clearly different pairs rightly, but its differences are about as far off as the measured ones are large. Against films' etch rates it's 27 kJ/mol (30%) off for Si, Ge and their compounds, and 44 (54%) too low for metals' oxides. It orders only 24 of 35 clear pairs of films rightly, and wrongly makes nitride faster than silica in dilute HF, and Ge slower than Si in H₂O₂.", "In our oxidations by peroxides, ωB97M-V is on average 14 kJ/mol (about 12% of the barrier) above CCSD(T) at 100 highest saddles whose O–O is over 1.7 Å, by up to 49, but on average level with it at 292 shorter ones. So a barrier with a long O–O is probably too high, and its choice between two mechanisms with unlike O–O lengths is unreliable.", "The products' complex is the lowest oxidised form that was found, which may lie further steps beyond the last saddle.", "The etchant's parts start together, and the cost of bringing them together from a dilute bath is left out."], "members": [{"member": "GeH₃–GeH₃", "ωB97M-V": 152.8, "PBE0-D3(BJ)": 135.1, "r²SCAN-D4": 99.0, "LC-ωPBE-D3(BJ)": 180.0, "ωB97M-V in C-PCM": 151.8}, {"member": "GeH₂(GeH₃)–GeH₃", "ωB97M-V": 155.0, "PBE0-D3(BJ)": 137.6, "r²SCAN-D4": 102.6, "LC-ωPBE-D3(BJ)": 182.1, "ωB97M-V in C-PCM": 161.4}, {"member": "GeH(GeH₃)₂–GeH₃", "ωB97M-V": 150.8, "PBE0-D3(BJ)": 131.9, "r²SCAN-D4": 95.7, "LC-ωPBE-D3(BJ)": 179.0, "ωB97M-V in C-PCM": 157.0}, {"member": "Ge(GeH₃)₃–GeH₃", "ωB97M-V": 145.5, "PBE0-D3(BJ)": 128.6, "r²SCAN-D4": 93.4, "LC-ωPBE-D3(BJ)": 172.5, "ωB97M-V in C-PCM": 153.5}], "agreement": {"margin": 4.0, "all methods": {"on_each_member's_sign": {"agree": 4, "disagree": 0}, "on_each_pair's_order": {"agree": 1, "disagree": 0, "too_close_to_tell": 5}}, "PBE0-D3(BJ) against ωB97M-V": {"on_each_member's_sign": {"agree": 4, "disagree": 0}, "on_each_pair's_order": {"agree": 3, "disagree": 0, "too_close_to_tell": 3}, "mean_difference": -17.7, "mean_absolute_difference_as_percent_of_the_mean_size": 11.7, "mean_absolute_difference_in_changes_between_members_as_percent_of_their_mean_size": 20.7}, "r²SCAN-D4 against ωB97M-V": {"on_each_member's_sign": {"agree": 4, "disagree": 0}, "on_each_pair's_order": {"agree": 3, "disagree": 0, "too_close_to_tell": 3}, "mean_difference": -53.4, "mean_absolute_difference_as_percent_of_the_mean_size": 35.3, "mean_absolute_difference_in_changes_between_members_as_percent_of_their_mean_size": 34.1}, "LC-ωPBE-D3(BJ) against ωB97M-V": {"on_each_member's_sign": {"agree": 4, "disagree": 0}, "on_each_pair's_order": {"agree": 3, "disagree": 0, "too_close_to_tell": 3}, "mean_difference": 27.4, "mean_absolute_difference_as_percent_of_the_mean_size": 18.1, "mean_absolute_difference_in_changes_between_members_as_percent_of_their_mean_size": 12.1}, "ωB97M-V in C-PCM against ωB97M-V": {"on_each_member's_sign": {"agree": 4, "disagree": 0}, "on_each_pair's_order": {"agree": 2, "disagree": 0, "too_close_to_tell": 4}, "mean_difference": 4.9, "mean_absolute_difference_as_percent_of_the_mean_size": 3.6, "mean_absolute_difference_in_changes_between_members_as_percent_of_their_mean_size": 89.2}}}]}